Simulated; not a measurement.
{"series": "Thermal ALD on Mo₃Si(110) with SiH3CH3", "what_changes": "the metal's precursor", "about": "These values are gathered from the members' own records, and the series may have further members that aren't given here. A pair of members is compared in the methods that have both. The methods disagree on it if two put it in opposite orders, each by more than any stated margin, and it's otherwise too close to tell if one is within that margin. Signs are counted likewise. A percentage is null where the mean size is within the margin. Agreement between methods doesn't show that they're right.", "quantities": [{"quantity": "the lowest temperature at which the precursor by itself goes on depositing its metal, or a carbide, nitride, oxide or phosphide of it, in K", "methods_and_checks": ["Our own mean-field simulations of thermal ALD on one face of the film, every 25 °C from 50 to 650 °C, with rate constants from plane-wave DFT: rev-vdW-DF2's structures and vibrations, and each functional's single points. Doses are 10 Pa of the precursor for 2 s and 100 Pa of each co-reactant for 10 s. optB88-vdW is close kin to rev-vdW-DF2, and RPBE has no dispersion, which can give a molecule a false barrier to landing. The model has only the film's own surface and buries free carbon only where a quantity says so, so it can miss the decomposition that ends a real window. It assumes that by-products never return, so that an uphill cycle can run, that a dose of Si or B limits itself, and that just one layer of a compound film can react in a cycle, and mixes freely. It also assumes that H and a co-reactant's own species don't crowd the precursor's, though in DFT's layers they do. Many windows rest on that, so a note gives rev-vdW-DF2's value with shared crowding where it differs. Each cycle has its own list of steps, whose choice can change a carbon-bearing precursor's growth hundreds of times, and decide whether there is any. A full layer can jam, since a step's products need their whole size in it, which can give a false lack of growth. Growth can be very sensitive to those sizes: making one residue 7% smaller cut one cycle's a hundredfold, and giving fragments that differ only in H their own sizes, in place of one, moved some onsets by over 200 K, in several functionals alike. Growth counts as the film's where it's near its composition, the precursor doesn't go on depositing with its residues, and no one foreign solid stays favoured, with over one atom a nm² of its foreign elements on the face, through all the doses (in unlimited growth, the precursor's) of the last cycle, or of most of the last ones where they swing. One usually is after some dose, so a real film may be impure. Growth doesn't count as self-limited where a longer dose of the precursor, or of a co-reactant with Al or Zn, was found to raise the deposit steeply, to several layers. All four functionals put every checked deposition from a halide, a carbonyl or RuO4 too far uphill, by about half of its enthalpy's mean size, so a lack of growth, or etching, may be false even where they agree. This model missed our pass mark against published processes (70% of each outcome right, and temperatures within 50 K, better than guessing their median and 75% in order). So did an earlier version, whose cases guided its changes. It ran at its own doses, on flat faces, and is fitted to no case, but wasn't built blind to any. Growth counted, self-limited or not, at any temperature that the paper tried, unless one foreign solid stayed favoured. The figures are rev-vdW-DF2's. Its new cases are too few for a pass. Of 6 processes that grew the metal, it grew it in 3, but all of those are just old cases with one more dose. In 6 that grew an oxide or a nitride, it grew no metal, but nothing else either. For 7 precursors, its temperatures of decomposition were a mean 219 K from the published ones (42% of the absolute temperature; +162 K with its sign), or 120 K (23%; +40 K) if their carbon can become graphite, against 85 K for guessing their median. Many of the published ones are only upper bounds, and one is disputed. On the old cases, which are no test of the changes, it grew the metal in 19 of the 24 that did (RPBE in 4, and rev-vdW-DF2 in 2 if every adsorbate crowds every other), and wrongly in 3 of the 11 that didn't. It was off by 78 K (16%; +58 K) in 18 lowest reported temperatures of growth, against 47 K for guessing, and by 267 K (50%; +255 K) in 8 of decomposition, or 126 K (24%; +37 K) with graphite, against 86 K. Temperatures outside 50 to 650 °C count as those ends, and without graphite 9 of the 15 precursors didn't decompose below 650 °C. Most of the processes that grew the metal burn the ligands of Ru, Rh or Ir, and none confirms the model's growth from a chloride, or of a silicide or an aluminide. The model also missed our pass mark on published processes for Co, Cu, Ni, Pt, W and four nitrides, with no silicide or aluminide among them. They were listed beforehand, but the model was then changed after runs on closely related cycles, and a few weren't calculated. In rev-vdW-DF2 it grew the metal in 13 of 15 that did (7 if every adsorbate crowds every other, and 4 in RPBE), though two of those were only a Cu precursor's own decomposition. The count stayed at 13 until more of nitrogen's steps were added, which made it 14, but that came after these results had been seen, so the gain is no test. It grew the metal in just 2 of 12 more that had been set aside as poorer tests. It grew a conducting nitride in 2 of 10 that did, and only from 450 °C. Of 28 that gave an oxide, another nitride or nothing, it wrongly grew the conductor in 11 (4 with that crowding), and nothing in 14. With O₂ or O₃ as the only co-reactant, all 12 processes of Co, Cu, Ni and W really gave oxides, but it gave the metal in 7. It was off by a mean 122 K (23% of the absolute temperature; +89 K with its sign) in 11 lowest reported temperatures of growth, most of all on the nitrides, against 79 K for guessing their median. In 11 temperatures of decomposition, many only bounds and none on Cu or Ni, it was off by 264 K (51%; +264 K), or 135 K (26%; +84 K) with graphite, against 66 K. Those figures count as 650 °C the 2 that didn't grow below that, and the 7 that didn't decompose (1 with graphite)."], "members": [{"member": "Mo((CH3)3CN)2(N(CH3)2)2", "note": "No temperature can be given in RPBE. With shared crowding, 523 K. Any metal from the precursor by itself grows at this compound face's rates, though it would soon cover the face, so such growth may be false. The precursor's carbon has no sink in the model's main runs, so any that stays shuts the face, and limits the growth by assumption. A lack of deposition by the precursor alone, or a window's upper end, is therefore no sign that it's stable. In the other limit, if its carbon can also become graphite with no barrier, which may be too easy, the precursor alone first goes on depositing at 250 °C in rev-vdW-DF2. Only bare C atoms and chains become graphite, so any other fragments can jam the face, and delay that by over 100 K. Near or below the simulated amounts of N*, DFT's layers rebuild the face or react, so their saturation is unsure, and a real face may go on reacting.", "rev-vdW-DF2": 548.0, "r²SCAN+rVV10": 623.0, "optB88-vdW": 573.0}, {"member": "Mo(C6H6)2", "note": "No temperature can be given in rev-vdW-DF2, r²SCAN+rVV10, optB88-vdW and RPBE. The precursor's carbon has no sink in the model's main runs, so any that stays shuts the face, and limits the growth by assumption. A lack of deposition by the precursor alone, or a window's upper end, is therefore no sign that it's stable. In the other limit, if its carbon can also become graphite with no barrier, which may be too easy, the precursor alone first goes on depositing at 300 °C in rev-vdW-DF2. Only bare C atoms and chains become graphite, so any other fragments can jam the face, and delay that by over 100 K."}, {"member": "Mo(CO)6", "note": "No temperature can be given in rev-vdW-DF2, r²SCAN+rVV10 and RPBE. Any metal from the precursor by itself grows at this compound face's rates, though it would soon cover the face, so such growth may be false. The precursor's carbon has no sink in the model's main runs, so any that stays shuts the face, and limits the growth by assumption. A lack of deposition by the precursor alone, or a window's upper end, is therefore no sign that it's stable. In the other limit, if its carbon can also become graphite with no barrier, which may be too easy, the precursor alone still stops up to 650 °C in rev-vdW-DF2. Other residues, or fragments that don't reach bare C, can still shut the face, so that is no sign of stability either.", "optB88-vdW": 873.0}, {"member": "Mo(N(CH3)2)4", "note": "No temperature can be given in RPBE. Any metal from the precursor by itself grows at this compound face's rates, though it would soon cover the face, so such growth may be false. The precursor's carbon has no sink in the model's main runs, so any that stays shuts the face, and limits the growth by assumption. A lack of deposition by the precursor alone, or a window's upper end, is therefore no sign that it's stable. In the other limit, if its carbon can also become graphite with no barrier, which may be too easy, the precursor alone first goes on depositing at 100 °C in rev-vdW-DF2. Only bare C atoms and chains become graphite, so any other fragments can jam the face, and delay that by over 100 K.", "rev-vdW-DF2": 398.0, "r²SCAN+rVV10": 473.0, "optB88-vdW": 448.0}, {"member": "Mo(PF3)6", "note": "None up to 923 K in rev-vdW-DF2, r²SCAN+rVV10, optB88-vdW and RPBE."}, {"member": "MoBr4", "note": "None up to 923 K in r²SCAN+rVV10 and RPBE. Any metal from the precursor by itself grows at this compound face's rates, though it would soon cover the face, so such growth may be false. MoBr3 leaves as fast as its vapour pressure in the model allows at 400 °C in r²SCAN+rVV10. That rate is an upper bound, and the pressure can be several powers of ten off, so any etching, onset or end of growth there is unsure.", "rev-vdW-DF2": 648.0, "optB88-vdW": 698.0}, {"member": "MoCl4", "note": "None up to 923 K in rev-vdW-DF2, r²SCAN+rVV10, optB88-vdW and RPBE."}, {"member": "MoCl5", "note": "None up to 923 K in rev-vdW-DF2, r²SCAN+rVV10, optB88-vdW and RPBE."}, {"member": "MoF5", "note": "None up to 923 K in rev-vdW-DF2, r²SCAN+rVV10, optB88-vdW and RPBE. MoF4 leaves as fast as its vapour pressure in the model allows at 100 °C in rev-vdW-DF2; 150 °C in optB88-vdW. That rate is an upper bound, and the pressure can be several powers of ten off, so any etching, onset or end of growth there is unsure. Near or below the simulated amounts of F*, DFT's layers rebuild the face or react, so their saturation is unsure, and a real face may go on reacting."}, {"member": "MoF6", "note": "None up to 923 K in rev-vdW-DF2, r²SCAN+rVV10, optB88-vdW and RPBE. Near or below the simulated amounts of F*, DFT's layers rebuild the face or react, so their saturation is unsure, and a real face may go on reacting."}, {"member": "MoH2Cp2", "note": "No temperature can be given in rev-vdW-DF2, r²SCAN+rVV10 and RPBE. With shared crowding, 773 K. Any metal from the precursor by itself grows at this compound face's rates, though it would soon cover the face, so such growth may be false. The precursor's carbon has no sink in the model's main runs, so any that stays shuts the face, and limits the growth by assumption. A lack of deposition by the precursor alone, or a window's upper end, is therefore no sign that it's stable. In the other limit, if its carbon can also become graphite with no barrier, which may be too easy, the precursor alone first goes on depositing at 500 °C in rev-vdW-DF2. Only bare C atoms and chains become graphite, so any other fragments can jam the face, and delay that by over 100 K.", "optB88-vdW": 873.0}, {"member": "MoI4", "note": "Any metal from the precursor by itself grows at this compound face's rates, though it would soon cover the face, so such growth may be false. MoI3 leaves as fast as its vapour pressure in the model allows at 425 to 450 °C in r²SCAN+rVV10. That rate is an upper bound, and the pressure can be several powers of ten off, so any etching, onset or end of growth there is unsure. In rev-vdW-DF2 MoI4's dose is over 10,000 times its vapour pressure at 50 to 75 °C, so it would probably just condense there. The model doesn't let it, so any growth there may be false.", "rev-vdW-DF2": 423.0, "r²SCAN+rVV10": 498.0, "optB88-vdW": 448.0, "RPBE": 398.0}, {"member": "MoO2Br2", "note": "None up to 923 K in rev-vdW-DF2, r²SCAN+rVV10, optB88-vdW and RPBE. SiO leaves as fast as its vapour pressure in the model allows at 550 °C in rev-vdW-DF2; 425 °C in RPBE. That rate is an upper bound, and the pressure can be several powers of ten off, so any etching, onset or end of growth there is unsure. Near or below the simulated amounts of O*, DFT's layers rebuild the face or react, so their saturation is unsure, and a real face may go on reacting."}, {"member": "MoO2Cl2", "note": "None up to 923 K in rev-vdW-DF2, r²SCAN+rVV10, optB88-vdW and RPBE. SiO leaves as fast as its vapour pressure in the model allows at 550 °C in rev-vdW-DF2; 425 °C in RPBE. That rate is an upper bound, and the pressure can be several powers of ten off, so any etching, onset or end of growth there is unsure. Near or below the simulated amounts of O*, DFT's layers rebuild the face or react, so their saturation is unsure, and a real face may go on reacting."}, {"member": "MoOCl4", "note": "None up to 923 K in rev-vdW-DF2, r²SCAN+rVV10, optB88-vdW and RPBE. Near or below the simulated amounts of O*, DFT's layers rebuild the face or react, so their saturation is unsure, and a real face may go on reacting."}], "agreement": {"margin": 25.0, "all methods but RPBE": {"on_each_member's_sign": {"agree": 4, "disagree": 0}, "on_each_pair's_order": {"agree": 5, "disagree": 0, "too_close_to_tell": 1}}, "all methods": {"on_each_member's_sign": {"agree": 4, "disagree": 0}, "on_each_pair's_order": {"agree": 5, "disagree": 0, "too_close_to_tell": 1}}, "rev-vdW-DF2 against optB88-vdW": {"on_each_member's_sign": {"agree": 4, "disagree": 0}, "on_each_pair's_order": {"agree": 5, "disagree": 0, "too_close_to_tell": 1}, "mean_difference": -37.5, "mean_absolute_difference_as_percent_of_the_mean_size": 6.9, "mean_absolute_difference_in_changes_between_members_as_percent_of_their_mean_size": 11.4}, "r²SCAN+rVV10 against optB88-vdW": {"on_each_member's_sign": {"agree": 3, "disagree": 0}, "on_each_pair's_order": {"agree": 2, "disagree": 0, "too_close_to_tell": 1}, "mean_difference": 41.7, "mean_absolute_difference_as_percent_of_the_mean_size": 8.5, "mean_absolute_difference_in_changes_between_members_as_percent_of_their_mean_size": 20.0}}}, {"quantity": "the lowest temperature at which one dose of the precursor by itself leaves a C atom a nm² in broken ligands, in K", "methods_and_checks": ["Our own mean-field simulations of thermal ALD on one face of the film, every 25 °C from 50 to 650 °C, with rate constants from plane-wave DFT: rev-vdW-DF2's structures and vibrations, and each functional's single points. Doses are 10 Pa of the precursor for 2 s and 100 Pa of each co-reactant for 10 s. optB88-vdW is close kin to rev-vdW-DF2, and RPBE has no dispersion, which can give a molecule a false barrier to landing. The model has only the film's own surface and buries free carbon only where a quantity says so, so it can miss the decomposition that ends a real window. It assumes that by-products never return, so that an uphill cycle can run, that a dose of Si or B limits itself, and that just one layer of a compound film can react in a cycle, and mixes freely. It also assumes that H and a co-reactant's own species don't crowd the precursor's, though in DFT's layers they do. Many windows rest on that, so a note gives rev-vdW-DF2's value with shared crowding where it differs. Each cycle has its own list of steps, whose choice can change a carbon-bearing precursor's growth hundreds of times, and decide whether there is any. A full layer can jam, since a step's products need their whole size in it, which can give a false lack of growth. Growth can be very sensitive to those sizes: making one residue 7% smaller cut one cycle's a hundredfold, and giving fragments that differ only in H their own sizes, in place of one, moved some onsets by over 200 K, in several functionals alike. Growth counts as the film's where it's near its composition, the precursor doesn't go on depositing with its residues, and no one foreign solid stays favoured, with over one atom a nm² of its foreign elements on the face, through all the doses (in unlimited growth, the precursor's) of the last cycle, or of most of the last ones where they swing. One usually is after some dose, so a real film may be impure. Growth doesn't count as self-limited where a longer dose of the precursor, or of a co-reactant with Al or Zn, was found to raise the deposit steeply, to several layers. All four functionals put every checked deposition from a halide, a carbonyl or RuO4 too far uphill, by about half of its enthalpy's mean size, so a lack of growth, or etching, may be false even where they agree. This model missed our pass mark against published processes (70% of each outcome right, and temperatures within 50 K, better than guessing their median and 75% in order). So did an earlier version, whose cases guided its changes. It ran at its own doses, on flat faces, and is fitted to no case, but wasn't built blind to any. Growth counted, self-limited or not, at any temperature that the paper tried, unless one foreign solid stayed favoured. The figures are rev-vdW-DF2's. Its new cases are too few for a pass. Of 6 processes that grew the metal, it grew it in 3, but all of those are just old cases with one more dose. In 6 that grew an oxide or a nitride, it grew no metal, but nothing else either. For 7 precursors, its temperatures of decomposition were a mean 219 K from the published ones (42% of the absolute temperature; +162 K with its sign), or 120 K (23%; +40 K) if their carbon can become graphite, against 85 K for guessing their median. Many of the published ones are only upper bounds, and one is disputed. On the old cases, which are no test of the changes, it grew the metal in 19 of the 24 that did (RPBE in 4, and rev-vdW-DF2 in 2 if every adsorbate crowds every other), and wrongly in 3 of the 11 that didn't. It was off by 78 K (16%; +58 K) in 18 lowest reported temperatures of growth, against 47 K for guessing, and by 267 K (50%; +255 K) in 8 of decomposition, or 126 K (24%; +37 K) with graphite, against 86 K. Temperatures outside 50 to 650 °C count as those ends, and without graphite 9 of the 15 precursors didn't decompose below 650 °C. Most of the processes that grew the metal burn the ligands of Ru, Rh or Ir, and none confirms the model's growth from a chloride, or of a silicide or an aluminide. The model also missed our pass mark on published processes for Co, Cu, Ni, Pt, W and four nitrides, with no silicide or aluminide among them. They were listed beforehand, but the model was then changed after runs on closely related cycles, and a few weren't calculated. In rev-vdW-DF2 it grew the metal in 13 of 15 that did (7 if every adsorbate crowds every other, and 4 in RPBE), though two of those were only a Cu precursor's own decomposition. The count stayed at 13 until more of nitrogen's steps were added, which made it 14, but that came after these results had been seen, so the gain is no test. It grew the metal in just 2 of 12 more that had been set aside as poorer tests. It grew a conducting nitride in 2 of 10 that did, and only from 450 °C. Of 28 that gave an oxide, another nitride or nothing, it wrongly grew the conductor in 11 (4 with that crowding), and nothing in 14. With O₂ or O₃ as the only co-reactant, all 12 processes of Co, Cu, Ni and W really gave oxides, but it gave the metal in 7. It was off by a mean 122 K (23% of the absolute temperature; +89 K with its sign) in 11 lowest reported temperatures of growth, most of all on the nitrides, against 79 K for guessing their median. In 11 temperatures of decomposition, many only bounds and none on Cu or Ni, it was off by 264 K (51%; +264 K), or 135 K (26%; +84 K) with graphite, against 66 K. Those figures count as 650 °C the 2 that didn't grow below that, and the 7 that didn't decompose (1 with graphite)."], "members": [{"member": "Mo((CH3)3CN)2(N(CH3)2)2", "note": "None up to 923 K in RPBE. Perhaps lower in rev-vdW-DF2. Any metal from the precursor by itself grows at this compound face's rates, though it would soon cover the face, so such growth may be false. The precursor's carbon has no sink in the model's main runs, so any that stays shuts the face, and limits the growth by assumption. A lack of deposition by the precursor alone, or a window's upper end, is therefore no sign that it's stable. In the other limit, if its carbon can also become graphite with no barrier, which may be too easy, the precursor alone first goes on depositing at 250 °C in rev-vdW-DF2. Only bare C atoms and chains become graphite, so any other fragments can jam the face, and delay that by over 100 K. Near or below the simulated amounts of N*, DFT's layers rebuild the face or react, so their saturation is unsure, and a real face may go on reacting.", "rev-vdW-DF2": 323.0, "r²SCAN+rVV10": 348.0, "optB88-vdW": 348.0}, {"member": "Mo(C6H6)2", "note": "None up to 923 K in RPBE. Perhaps lower in rev-vdW-DF2, r²SCAN+rVV10 and optB88-vdW. The precursor's carbon has no sink in the model's main runs, so any that stays shuts the face, and limits the growth by assumption. A lack of deposition by the precursor alone, or a window's upper end, is therefore no sign that it's stable. In the other limit, if its carbon can also become graphite with no barrier, which may be too easy, the precursor alone first goes on depositing at 300 °C in rev-vdW-DF2. Only bare C atoms and chains become graphite, so any other fragments can jam the face, and delay that by over 100 K.", "rev-vdW-DF2": 323.0, "r²SCAN+rVV10": 323.0, "optB88-vdW": 323.0}, {"member": "Mo(CO)6", "note": "None up to 923 K in rev-vdW-DF2, r²SCAN+rVV10, optB88-vdW and RPBE. Any metal from the precursor by itself grows at this compound face's rates, though it would soon cover the face, so such growth may be false. The precursor's carbon has no sink in the model's main runs, so any that stays shuts the face, and limits the growth by assumption. A lack of deposition by the precursor alone, or a window's upper end, is therefore no sign that it's stable. In the other limit, if its carbon can also become graphite with no barrier, which may be too easy, the precursor alone still stops up to 650 °C in rev-vdW-DF2. Other residues, or fragments that don't reach bare C, can still shut the face, so that is no sign of stability either."}, {"member": "Mo(N(CH3)2)4", "note": "None up to 923 K in RPBE. Perhaps lower in rev-vdW-DF2, r²SCAN+rVV10 and optB88-vdW. Any metal from the precursor by itself grows at this compound face's rates, though it would soon cover the face, so such growth may be false. The precursor's carbon has no sink in the model's main runs, so any that stays shuts the face, and limits the growth by assumption. A lack of deposition by the precursor alone, or a window's upper end, is therefore no sign that it's stable. In the other limit, if its carbon can also become graphite with no barrier, which may be too easy, the precursor alone first goes on depositing at 100 °C in rev-vdW-DF2. Only bare C atoms and chains become graphite, so any other fragments can jam the face, and delay that by over 100 K.", "rev-vdW-DF2": 323.0, "r²SCAN+rVV10": 323.0, "optB88-vdW": 323.0}, {"member": "MoH2Cp2", "note": "Perhaps lower in rev-vdW-DF2, r²SCAN+rVV10 and optB88-vdW. Any metal from the precursor by itself grows at this compound face's rates, though it would soon cover the face, so such growth may be false. The precursor's carbon has no sink in the model's main runs, so any that stays shuts the face, and limits the growth by assumption. A lack of deposition by the precursor alone, or a window's upper end, is therefore no sign that it's stable. In the other limit, if its carbon can also become graphite with no barrier, which may be too easy, the precursor alone first goes on depositing at 500 °C in rev-vdW-DF2. Only bare C atoms and chains become graphite, so any other fragments can jam the face, and delay that by over 100 K.", "rev-vdW-DF2": 323.0, "r²SCAN+rVV10": 323.0, "optB88-vdW": 323.0, "RPBE": 923.0}], "agreement": {"margin": 25.0, "all methods but RPBE": {"on_each_member's_sign": {"agree": 4, "disagree": 0}, "on_each_pair's_order": {"agree": 0, "disagree": 0, "too_close_to_tell": 6}}, "all methods": {"on_each_member's_sign": {"agree": 4, "disagree": 0}, "on_each_pair's_order": {"agree": 0, "disagree": 0, "too_close_to_tell": 6}}, "r²SCAN+rVV10 against rev-vdW-DF2": {"on_each_member's_sign": {"agree": 4, "disagree": 0}, "on_each_pair's_order": {"agree": 0, "disagree": 0, "too_close_to_tell": 6}, "mean_difference": 6.25, "mean_absolute_difference_as_percent_of_the_mean_size": 1.9, "mean_absolute_difference_in_changes_between_members_as_percent_of_their_mean_size": null}, "optB88-vdW against rev-vdW-DF2": {"on_each_member's_sign": {"agree": 4, "disagree": 0}, "on_each_pair's_order": {"agree": 0, "disagree": 0, "too_close_to_tell": 6}, "mean_difference": 6.25, "mean_absolute_difference_as_percent_of_the_mean_size": 1.9, "mean_absolute_difference_in_changes_between_members_as_percent_of_their_mean_size": null}}}, {"quantity": "the lowest temperature at which the precursor by itself goes on depositing if its carbon can also become graphite with no barrier, in K", "methods_and_checks": ["Our own mean-field simulations of thermal ALD on one face of the film, every 25 °C from 50 to 650 °C, with rate constants from plane-wave DFT: rev-vdW-DF2's structures and vibrations, and each functional's single points. Doses are 10 Pa of the precursor for 2 s and 100 Pa of each co-reactant for 10 s. optB88-vdW is close kin to rev-vdW-DF2, and RPBE has no dispersion, which can give a molecule a false barrier to landing. The model has only the film's own surface and buries free carbon only where a quantity says so, so it can miss the decomposition that ends a real window. It assumes that by-products never return, so that an uphill cycle can run, that a dose of Si or B limits itself, and that just one layer of a compound film can react in a cycle, and mixes freely. It also assumes that H and a co-reactant's own species don't crowd the precursor's, though in DFT's layers they do. Many windows rest on that, so a note gives rev-vdW-DF2's value with shared crowding where it differs. Each cycle has its own list of steps, whose choice can change a carbon-bearing precursor's growth hundreds of times, and decide whether there is any. A full layer can jam, since a step's products need their whole size in it, which can give a false lack of growth. Growth can be very sensitive to those sizes: making one residue 7% smaller cut one cycle's a hundredfold, and giving fragments that differ only in H their own sizes, in place of one, moved some onsets by over 200 K, in several functionals alike. Growth counts as the film's where it's near its composition, the precursor doesn't go on depositing with its residues, and no one foreign solid stays favoured, with over one atom a nm² of its foreign elements on the face, through all the doses (in unlimited growth, the precursor's) of the last cycle, or of most of the last ones where they swing. One usually is after some dose, so a real film may be impure. Growth doesn't count as self-limited where a longer dose of the precursor, or of a co-reactant with Al or Zn, was found to raise the deposit steeply, to several layers. All four functionals put every checked deposition from a halide, a carbonyl or RuO4 too far uphill, by about half of its enthalpy's mean size, so a lack of growth, or etching, may be false even where they agree. This model missed our pass mark against published processes (70% of each outcome right, and temperatures within 50 K, better than guessing their median and 75% in order). So did an earlier version, whose cases guided its changes. It ran at its own doses, on flat faces, and is fitted to no case, but wasn't built blind to any. Growth counted, self-limited or not, at any temperature that the paper tried, unless one foreign solid stayed favoured. The figures are rev-vdW-DF2's. Its new cases are too few for a pass. Of 6 processes that grew the metal, it grew it in 3, but all of those are just old cases with one more dose. In 6 that grew an oxide or a nitride, it grew no metal, but nothing else either. For 7 precursors, its temperatures of decomposition were a mean 219 K from the published ones (42% of the absolute temperature; +162 K with its sign), or 120 K (23%; +40 K) if their carbon can become graphite, against 85 K for guessing their median. Many of the published ones are only upper bounds, and one is disputed. On the old cases, which are no test of the changes, it grew the metal in 19 of the 24 that did (RPBE in 4, and rev-vdW-DF2 in 2 if every adsorbate crowds every other), and wrongly in 3 of the 11 that didn't. It was off by 78 K (16%; +58 K) in 18 lowest reported temperatures of growth, against 47 K for guessing, and by 267 K (50%; +255 K) in 8 of decomposition, or 126 K (24%; +37 K) with graphite, against 86 K. Temperatures outside 50 to 650 °C count as those ends, and without graphite 9 of the 15 precursors didn't decompose below 650 °C. Most of the processes that grew the metal burn the ligands of Ru, Rh or Ir, and none confirms the model's growth from a chloride, or of a silicide or an aluminide. The model also missed our pass mark on published processes for Co, Cu, Ni, Pt, W and four nitrides, with no silicide or aluminide among them. They were listed beforehand, but the model was then changed after runs on closely related cycles, and a few weren't calculated. In rev-vdW-DF2 it grew the metal in 13 of 15 that did (7 if every adsorbate crowds every other, and 4 in RPBE), though two of those were only a Cu precursor's own decomposition. The count stayed at 13 until more of nitrogen's steps were added, which made it 14, but that came after these results had been seen, so the gain is no test. It grew the metal in just 2 of 12 more that had been set aside as poorer tests. It grew a conducting nitride in 2 of 10 that did, and only from 450 °C. Of 28 that gave an oxide, another nitride or nothing, it wrongly grew the conductor in 11 (4 with that crowding), and nothing in 14. With O₂ or O₃ as the only co-reactant, all 12 processes of Co, Cu, Ni and W really gave oxides, but it gave the metal in 7. It was off by a mean 122 K (23% of the absolute temperature; +89 K with its sign) in 11 lowest reported temperatures of growth, most of all on the nitrides, against 79 K for guessing their median. In 11 temperatures of decomposition, many only bounds and none on Cu or Ni, it was off by 264 K (51%; +264 K), or 135 K (26%; +84 K) with graphite, against 66 K. Those figures count as 650 °C the 2 that didn't grow below that, and the 7 that didn't decompose (1 with graphite)."], "members": [{"member": "Mo((CH3)3CN)2(N(CH3)2)2", "note": "No temperature can be given in RPBE. Any metal from the precursor by itself grows at this compound face's rates, though it would soon cover the face, so such growth may be false. The precursor's carbon has no sink in the model's main runs, so any that stays shuts the face, and limits the growth by assumption. A lack of deposition by the precursor alone, or a window's upper end, is therefore no sign that it's stable. In the other limit, if its carbon can also become graphite with no barrier, which may be too easy, the precursor alone first goes on depositing at 250 °C in rev-vdW-DF2. Only bare C atoms and chains become graphite, so any other fragments can jam the face, and delay that by over 100 K. Near or below the simulated amounts of N*, DFT's layers rebuild the face or react, so their saturation is unsure, and a real face may go on reacting.", "rev-vdW-DF2": 523.0, "r²SCAN+rVV10": 623.0, "optB88-vdW": 573.0}, {"member": "Mo(C6H6)2", "note": "No temperature can be given in RPBE. The precursor's carbon has no sink in the model's main runs, so any that stays shuts the face, and limits the growth by assumption. A lack of deposition by the precursor alone, or a window's upper end, is therefore no sign that it's stable. In the other limit, if its carbon can also become graphite with no barrier, which may be too easy, the precursor alone first goes on depositing at 300 °C in rev-vdW-DF2. Only bare C atoms and chains become graphite, so any other fragments can jam the face, and delay that by over 100 K.", "rev-vdW-DF2": 573.0, "r²SCAN+rVV10": 598.0, "optB88-vdW": 598.0}, {"member": "Mo(CO)6", "note": "No temperature can be given in rev-vdW-DF2, r²SCAN+rVV10 and RPBE. Any metal from the precursor by itself grows at this compound face's rates, though it would soon cover the face, so such growth may be false. The precursor's carbon has no sink in the model's main runs, so any that stays shuts the face, and limits the growth by assumption. A lack of deposition by the precursor alone, or a window's upper end, is therefore no sign that it's stable. In the other limit, if its carbon can also become graphite with no barrier, which may be too easy, the precursor alone still stops up to 650 °C in rev-vdW-DF2. Other residues, or fragments that don't reach bare C, can still shut the face, so that is no sign of stability either.", "optB88-vdW": 873.0}, {"member": "Mo(N(CH3)2)4", "note": "No temperature can be given in RPBE. With shared crowding, 423 K. Any metal from the precursor by itself grows at this compound face's rates, though it would soon cover the face, so such growth may be false. The precursor's carbon has no sink in the model's main runs, so any that stays shuts the face, and limits the growth by assumption. A lack of deposition by the precursor alone, or a window's upper end, is therefore no sign that it's stable. In the other limit, if its carbon can also become graphite with no barrier, which may be too easy, the precursor alone first goes on depositing at 100 °C in rev-vdW-DF2. Only bare C atoms and chains become graphite, so any other fragments can jam the face, and delay that by over 100 K.", "rev-vdW-DF2": 373.0, "r²SCAN+rVV10": 448.0, "optB88-vdW": 373.0}, {"member": "MoH2Cp2", "note": "Any metal from the precursor by itself grows at this compound face's rates, though it would soon cover the face, so such growth may be false. The precursor's carbon has no sink in the model's main runs, so any that stays shuts the face, and limits the growth by assumption. A lack of deposition by the precursor alone, or a window's upper end, is therefore no sign that it's stable. In the other limit, if its carbon can also become graphite with no barrier, which may be too easy, the precursor alone first goes on depositing at 500 °C in rev-vdW-DF2. Only bare C atoms and chains become graphite, so any other fragments can jam the face, and delay that by over 100 K.", "rev-vdW-DF2": 773.0, "r²SCAN+rVV10": 848.0, "optB88-vdW": 748.0, "RPBE": 923.0}], "agreement": {"margin": 25.0, "all methods but RPBE": {"on_each_member's_sign": {"agree": 4, "disagree": 0}, "on_each_pair's_order": {"agree": 5, "disagree": 0, "too_close_to_tell": 1}}, "all methods": {"on_each_member's_sign": {"agree": 4, "disagree": 0}, "on_each_pair's_order": {"agree": 5, "disagree": 0, "too_close_to_tell": 1}}, "rev-vdW-DF2 against optB88-vdW": {"on_each_member's_sign": {"agree": 4, "disagree": 0}, "on_each_pair's_order": {"agree": 5, "disagree": 0, "too_close_to_tell": 1}, "mean_difference": -12.5, "mean_absolute_difference_as_percent_of_the_mean_size": 4.4, "mean_absolute_difference_in_changes_between_members_as_percent_of_their_mean_size": 21.7}, "r²SCAN+rVV10 against optB88-vdW": {"on_each_member's_sign": {"agree": 4, "disagree": 0}, "on_each_pair's_order": {"agree": 5, "disagree": 0, "too_close_to_tell": 1}, "mean_difference": 56.2, "mean_absolute_difference_as_percent_of_the_mean_size": 9.8, "mean_absolute_difference_in_changes_between_members_as_percent_of_their_mean_size": 28.3}}}, {"quantity": "the width of the film's window of self-limited growth up to 400 °C, in K (25 for each temperature in it)", "methods_and_checks": ["Our own mean-field simulations of thermal ALD on one face of the film, every 25 °C from 50 to 650 °C, with rate constants from plane-wave DFT: rev-vdW-DF2's structures and vibrations, and each functional's single points. Doses are 10 Pa of the precursor for 2 s and 100 Pa of each co-reactant for 10 s. optB88-vdW is close kin to rev-vdW-DF2, and RPBE has no dispersion, which can give a molecule a false barrier to landing. The model has only the film's own surface and buries free carbon only where a quantity says so, so it can miss the decomposition that ends a real window. It assumes that by-products never return, so that an uphill cycle can run, that a dose of Si or B limits itself, and that just one layer of a compound film can react in a cycle, and mixes freely. It also assumes that H and a co-reactant's own species don't crowd the precursor's, though in DFT's layers they do. Many windows rest on that, so a note gives rev-vdW-DF2's value with shared crowding where it differs. Each cycle has its own list of steps, whose choice can change a carbon-bearing precursor's growth hundreds of times, and decide whether there is any. A full layer can jam, since a step's products need their whole size in it, which can give a false lack of growth. Growth can be very sensitive to those sizes: making one residue 7% smaller cut one cycle's a hundredfold, and giving fragments that differ only in H their own sizes, in place of one, moved some onsets by over 200 K, in several functionals alike. Growth counts as the film's where it's near its composition, the precursor doesn't go on depositing with its residues, and no one foreign solid stays favoured, with over one atom a nm² of its foreign elements on the face, through all the doses (in unlimited growth, the precursor's) of the last cycle, or of most of the last ones where they swing. One usually is after some dose, so a real film may be impure. Growth doesn't count as self-limited where a longer dose of the precursor, or of a co-reactant with Al or Zn, was found to raise the deposit steeply, to several layers. All four functionals put every checked deposition from a halide, a carbonyl or RuO4 too far uphill, by about half of its enthalpy's mean size, so a lack of growth, or etching, may be false even where they agree. This model missed our pass mark against published processes (70% of each outcome right, and temperatures within 50 K, better than guessing their median and 75% in order). So did an earlier version, whose cases guided its changes. It ran at its own doses, on flat faces, and is fitted to no case, but wasn't built blind to any. Growth counted, self-limited or not, at any temperature that the paper tried, unless one foreign solid stayed favoured. The figures are rev-vdW-DF2's. Its new cases are too few for a pass. Of 6 processes that grew the metal, it grew it in 3, but all of those are just old cases with one more dose. In 6 that grew an oxide or a nitride, it grew no metal, but nothing else either. For 7 precursors, its temperatures of decomposition were a mean 219 K from the published ones (42% of the absolute temperature; +162 K with its sign), or 120 K (23%; +40 K) if their carbon can become graphite, against 85 K for guessing their median. Many of the published ones are only upper bounds, and one is disputed. On the old cases, which are no test of the changes, it grew the metal in 19 of the 24 that did (RPBE in 4, and rev-vdW-DF2 in 2 if every adsorbate crowds every other), and wrongly in 3 of the 11 that didn't. It was off by 78 K (16%; +58 K) in 18 lowest reported temperatures of growth, against 47 K for guessing, and by 267 K (50%; +255 K) in 8 of decomposition, or 126 K (24%; +37 K) with graphite, against 86 K. Temperatures outside 50 to 650 °C count as those ends, and without graphite 9 of the 15 precursors didn't decompose below 650 °C. Most of the processes that grew the metal burn the ligands of Ru, Rh or Ir, and none confirms the model's growth from a chloride, or of a silicide or an aluminide. The model also missed our pass mark on published processes for Co, Cu, Ni, Pt, W and four nitrides, with no silicide or aluminide among them. They were listed beforehand, but the model was then changed after runs on closely related cycles, and a few weren't calculated. In rev-vdW-DF2 it grew the metal in 13 of 15 that did (7 if every adsorbate crowds every other, and 4 in RPBE), though two of those were only a Cu precursor's own decomposition. The count stayed at 13 until more of nitrogen's steps were added, which made it 14, but that came after these results had been seen, so the gain is no test. It grew the metal in just 2 of 12 more that had been set aside as poorer tests. It grew a conducting nitride in 2 of 10 that did, and only from 450 °C. Of 28 that gave an oxide, another nitride or nothing, it wrongly grew the conductor in 11 (4 with that crowding), and nothing in 14. With O₂ or O₃ as the only co-reactant, all 12 processes of Co, Cu, Ni and W really gave oxides, but it gave the metal in 7. It was off by a mean 122 K (23% of the absolute temperature; +89 K with its sign) in 11 lowest reported temperatures of growth, most of all on the nitrides, against 79 K for guessing their median. In 11 temperatures of decomposition, many only bounds and none on Cu or Ni, it was off by 264 K (51%; +264 K), or 135 K (26%; +84 K) with graphite, against 66 K. Those figures count as 650 °C the 2 that didn't grow below that, and the 7 that didn't decompose (1 with graphite)."], "members": [{"member": "Mo((CH3)3CN)2(N(CH3)2)2", "note": "Any metal from the precursor by itself grows at this compound face's rates, though it would soon cover the face, so such growth may be false. The precursor's carbon has no sink in the model's main runs, so any that stays shuts the face, and limits the growth by assumption. A lack of deposition by the precursor alone, or a window's upper end, is therefore no sign that it's stable. In the other limit, if its carbon can also become graphite with no barrier, which may be too easy, the precursor alone first goes on depositing at 250 °C in rev-vdW-DF2. Only bare C atoms and chains become graphite, so any other fragments can jam the face, and delay that by over 100 K. Near or below the simulated amounts of N*, DFT's layers rebuild the face or react, so their saturation is unsure, and a real face may go on reacting.", "rev-vdW-DF2": 0.0, "r²SCAN+rVV10": 0.0, "optB88-vdW": 0.0, "RPBE": 0.0}, {"member": "Mo(C6H6)2", "note": "The precursor's carbon has no sink in the model's main runs, so any that stays shuts the face, and limits the growth by assumption. A lack of deposition by the precursor alone, or a window's upper end, is therefore no sign that it's stable. In the other limit, if its carbon can also become graphite with no barrier, which may be too easy, the precursor alone first goes on depositing at 300 °C in rev-vdW-DF2. Only bare C atoms and chains become graphite, so any other fragments can jam the face, and delay that by over 100 K. ", "rev-vdW-DF2": 0.0, "r²SCAN+rVV10": 0.0, "optB88-vdW": 0.0, "RPBE": 0.0}, {"member": "Mo(CO)6", "note": "Any metal from the precursor by itself grows at this compound face's rates, though it would soon cover the face, so such growth may be false. The precursor's carbon has no sink in the model's main runs, so any that stays shuts the face, and limits the growth by assumption. A lack of deposition by the precursor alone, or a window's upper end, is therefore no sign that it's stable. In the other limit, if its carbon can also become graphite with no barrier, which may be too easy, the precursor alone still stops up to 650 °C in rev-vdW-DF2. Other residues, or fragments that don't reach bare C, can still shut the face, so that is no sign of stability either.", "rev-vdW-DF2": 0.0, "r²SCAN+rVV10": 0.0, "optB88-vdW": 0.0, "RPBE": 0.0}, {"member": "Mo(N(CH3)2)4", "note": "Any metal from the precursor by itself grows at this compound face's rates, though it would soon cover the face, so such growth may be false. The precursor's carbon has no sink in the model's main runs, so any that stays shuts the face, and limits the growth by assumption. A lack of deposition by the precursor alone, or a window's upper end, is therefore no sign that it's stable. In the other limit, if its carbon can also become graphite with no barrier, which may be too easy, the precursor alone first goes on depositing at 100 °C in rev-vdW-DF2. Only bare C atoms and chains become graphite, so any other fragments can jam the face, and delay that by over 100 K.", "rev-vdW-DF2": 0.0, "r²SCAN+rVV10": 0.0, "optB88-vdW": 0.0, "RPBE": 0.0}, {"member": "Mo(PF3)6", "rev-vdW-DF2": 0.0, "r²SCAN+rVV10": 0.0, "optB88-vdW": 0.0, "RPBE": 0.0}, {"member": "MoBr4", "note": "Any metal from the precursor by itself grows at this compound face's rates, though it would soon cover the face, so such growth may be false. MoBr3 leaves as fast as its vapour pressure in the model allows at 400 to 425 °C in r²SCAN+rVV10. That rate is an upper bound, and the pressure can be several powers of ten off, so any etching, onset or end of growth there is unsure. At 50 °C in rev-vdW-DF2 the cycles don't settle, but swing, and their mean is given. Such swings need the model's uniform layer, and may not be real. In rev-vdW-DF2 at 200 to 225 and 275 to 400 °C a dose converts or removes nearly all of the main solid in the one layer within reach, so with a deeper reach it might go on.", "rev-vdW-DF2": 0.0, "r²SCAN+rVV10": 0.0, "optB88-vdW": 0.0, "RPBE": 0.0}, {"member": "MoCl4", "note": "MoCl3 leaves as fast as its vapour pressure in the model allows at 350 to 400 °C in r²SCAN+rVV10. That rate is an upper bound, and the pressure can be several powers of ten off, so any etching, onset or end of growth there is unsure. At 50 °C in rev-vdW-DF2; 100 °C in r²SCAN+rVV10 the cycles don't settle, but swing, and their mean is given. Such swings need the model's uniform layer, and may not be real. In rev-vdW-DF2 at 250 to 400 °C a dose converts or removes nearly all of the main solid in the one layer within reach, so with a deeper reach it might go on.", "rev-vdW-DF2": 0.0, "r²SCAN+rVV10": 0.0, "optB88-vdW": 0.0, "RPBE": 0.0}, {"member": "MoCl5", "note": "MoCl4 leaves as fast as its vapour pressure in the model allows at 75 °C in optB88-vdW. That rate is an upper bound, and the pressure can be several powers of ten off, so any etching, onset or end of growth there is unsure. At 250 °C in RPBE the cycles don't settle, but swing, and their mean is given. Such swings need the model's uniform layer, and may not be real. Up to 400 °C the film is etched as MoCl4 in only some functionals (125 to 200 and 250 to 400 °C in RPBE), so that may be their error. In rev-vdW-DF2 at 200 to 400 °C a dose converts or removes nearly all of the main solid in the one layer within reach, so with a deeper reach it might go on.", "rev-vdW-DF2": 0.0, "r²SCAN+rVV10": 0.0, "optB88-vdW": 0.0, "RPBE": 0.0}, {"member": "MoF5", "note": "With shared crowding, 25 K. MoF4 leaves as fast as its vapour pressure in the model allows at 100 °C in rev-vdW-DF2; 200 to 250 °C in r²SCAN+rVV10; 150 to 200 °C in optB88-vdW. That rate is an upper bound, and the pressure can be several powers of ten off, so any etching, onset or end of growth there is unsure. In rev-vdW-DF2 at 300 to 400 °C a dose converts or removes nearly all of the main solid in the one layer within reach, so with a deeper reach it might go on. Near or below the simulated amounts of F*, DFT's layers rebuild the face or react, so their saturation is unsure, and a real face may go on reacting.", "rev-vdW-DF2": 0.0, "r²SCAN+rVV10": 0.0, "optB88-vdW": 0.0, "RPBE": 0.0}, {"member": "MoF6", "note": "With shared crowding, 25 K. Near or below the simulated amounts of F*, DFT's layers rebuild the face or react, so their saturation is unsure, and a real face may go on reacting.", "rev-vdW-DF2": 0.0, "r²SCAN+rVV10": 0.0, "optB88-vdW": 0.0, "RPBE": 0.0}, {"member": "MoH2Cp2", "note": "Any metal from the precursor by itself grows at this compound face's rates, though it would soon cover the face, so such growth may be false. The precursor's carbon has no sink in the model's main runs, so any that stays shuts the face, and limits the growth by assumption. A lack of deposition by the precursor alone, or a window's upper end, is therefore no sign that it's stable. In the other limit, if its carbon can also become graphite with no barrier, which may be too easy, the precursor alone first goes on depositing at 500 °C in rev-vdW-DF2. Only bare C atoms and chains become graphite, so any other fragments can jam the face, and delay that by over 100 K.", "rev-vdW-DF2": 0.0, "r²SCAN+rVV10": 0.0, "optB88-vdW": 0.0, "RPBE": 0.0}, {"member": "MoI4", "note": "Any metal from the precursor by itself grows at this compound face's rates, though it would soon cover the face, so such growth may be false. MoI3 leaves as fast as its vapour pressure in the model allows at 425 to 475 °C in r²SCAN+rVV10; 425 °C in optB88-vdW. That rate is an upper bound, and the pressure can be several powers of ten off, so any etching, onset or end of growth there is unsure. In rev-vdW-DF2 MoI4's dose is over 10,000 times its vapour pressure at 50 to 75 °C, so it would probably just condense there. The model doesn't let it, so any growth there may be false. At 75 °C in RPBE the cycles don't settle, but swing, and their mean is given. Such swings need the model's uniform layer, and may not be real.", "rev-vdW-DF2": 0.0, "r²SCAN+rVV10": 0.0, "optB88-vdW": 0.0, "RPBE": 0.0}, {"member": "MoO2Br2", "note": "SiO leaves as fast as its vapour pressure in the model allows at 550 to 650 °C in rev-vdW-DF2; 550 to 650 °C in optB88-vdW; 425 to 550 °C in RPBE. That rate is an upper bound, and the pressure can be several powers of ten off, so any etching, onset or end of growth there is unsure. Near or below the simulated amounts of O*, DFT's layers rebuild the face or react, so their saturation is unsure, and a real face may go on reacting.", "rev-vdW-DF2": 0.0, "r²SCAN+rVV10": 0.0, "optB88-vdW": 0.0, "RPBE": 0.0}, {"member": "MoO2Cl2", "note": "SiO leaves as fast as its vapour pressure in the model allows at 550 to 650 °C in rev-vdW-DF2; 550 to 650 °C in optB88-vdW; 425 to 550 °C in RPBE. That rate is an upper bound, and the pressure can be several powers of ten off, so any etching, onset or end of growth there is unsure. Near or below the simulated amounts of O*, DFT's layers rebuild the face or react, so their saturation is unsure, and a real face may go on reacting.", "rev-vdW-DF2": 0.0, "r²SCAN+rVV10": 0.0, "optB88-vdW": 0.0, "RPBE": 0.0}, {"member": "MoOCl4", "note": "MoCl4 or MoOCl3 or SiO leaves as fast as its vapour pressure in the model allows at 550 to 650 °C in rev-vdW-DF2; 50 and 550 to 650 °C in optB88-vdW; 425 to 500 °C in RPBE. That rate is an upper bound, and the pressure can be several powers of ten off, so any etching, onset or end of growth there is unsure. Up to 400 °C the film is etched as MoOCl3 in only some functionals (75 to 400 °C in RPBE), so that may be their error. In rev-vdW-DF2 at 200 to 225 and 275 to 400 °C a dose converts or removes nearly all of the main solid in the one layer within reach, so with a deeper reach it might go on. Near or below the simulated amounts of O*, DFT's layers rebuild the face or react, so their saturation is unsure, and a real face may go on reacting.", "rev-vdW-DF2": 0.0, "r²SCAN+rVV10": 0.0, "optB88-vdW": 0.0, "RPBE": 0.0}], "agreement": {"margin": 25.0, "all methods but RPBE": {"on_each_member's_sign": {"agree": 0, "disagree": 0, "too_close_to_tell": 15}, "on_each_pair's_order": {"agree": 0, "disagree": 0, "too_close_to_tell": 105}}, "all methods": {"on_each_member's_sign": {"agree": 0, "disagree": 0, "too_close_to_tell": 15}, "on_each_pair's_order": {"agree": 0, "disagree": 0, "too_close_to_tell": 105}}, "r²SCAN+rVV10 against rev-vdW-DF2": {"on_each_member's_sign": {"agree": 0, "disagree": 0, "too_close_to_tell": 15}, "on_each_pair's_order": {"agree": 0, "disagree": 0, "too_close_to_tell": 105}, "mean_difference": 0.0, "mean_absolute_difference_as_percent_of_the_mean_size": null, "mean_absolute_difference_in_changes_between_members_as_percent_of_their_mean_size": null}, "optB88-vdW against rev-vdW-DF2": {"on_each_member's_sign": {"agree": 0, "disagree": 0, "too_close_to_tell": 15}, "on_each_pair's_order": {"agree": 0, "disagree": 0, "too_close_to_tell": 105}, "mean_difference": 0.0, "mean_absolute_difference_as_percent_of_the_mean_size": null, "mean_absolute_difference_in_changes_between_members_as_percent_of_their_mean_size": null}, "RPBE against rev-vdW-DF2": {"on_each_member's_sign": {"agree": 0, "disagree": 0, "too_close_to_tell": 15}, "on_each_pair's_order": {"agree": 0, "disagree": 0, "too_close_to_tell": 105}, "mean_difference": 0.0, "mean_absolute_difference_as_percent_of_the_mean_size": null, "mean_absolute_difference_in_changes_between_members_as_percent_of_their_mean_size": null}}}]}